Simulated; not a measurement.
{"what": "One Ar atom of 25 eV hits bare TiN(100), after adding 8.4 O per nm², along the normal, as an ion from a plasma would", "aimed_at": "a point 0.1 Å from the highest Ti atom", "series": "Other records change one of the energy, the projectile, the angle, the aim and the surface.", "method": "Born–Oppenheimer dynamics on r²SCAN forces from plane-wave PAW DFT in VASP, at a cutoff of 400 eV, with the PAW files Ti_sv_GW, N_GW_new, O_GW_new and Ar_GW, one k-point off Γ, Gaussian smearing of 0.2 eV and no dipole correction. Our script moved the atoms by velocity Verlet, with a varying time step. The slab was relaxed in r²SCAN, to forces of 0.04 eV/Å, and starts at rest, with no thermal or zero-point motion. The Ar arrives as a neutral atom with 25 eV far from the surface, and stands for an ion that has been neutralised on its way in. The atoms at the slab's back are on weak springs, with friction and a mass of at least 16 daltons, so that they take up the shock as a deep solid would. Atoms over 4.8 Å to the side of the first contact have a weaker friction, which takes up what would have spread sideways, unless the projectile has touched them or they're off their sites. Spin-polarised states are tried as atoms come loose, but only for H and for those with two or more unpaired electrons when free, and not always for fast ones, which can be taken out from 1 Å beyond a bond's length. If a trial's state is lower, and the atom or group that gains the moment is loose, that gets the difference back as motion, having been pulled back by too high a state. Otherwise the difference is lost. Whatever comes clear of the slab is taken out of the cell, and its energy is corrected for the rest of its way by calculating it and the slab apart. The run ends 60 fs after the last atom had 1 eV or was on its way out, or at a limit of time or steps. It goes on for up to 510 fs after the hardest collision while a halogen, or a projectile heavier than He, is driven in and most of the energy is potential, since it may then rebound. If a bond has changed, an atom other than H is over 2 Å from its place, or the slab has gained or lost an atom, it's then relaxed with its back held, which is a sudden quench.", "surface": "The slab was cut from the bulk crystal, with 4 atomic layers. The lowest 2 are held at the bulk's places. The modified layer is the lowest of 6,167 structures that a search on learned potentials tried, of which r²SCAN+rVV10 in our DFT code relaxed and ranked the best. It needn't be the form that a plasma leaves. For this impact it was repeated sideways, to 2 times the area. The cell is Ti₆₄N₆₄O₁₂, over 143 Å², and 8.4 Å thick. Here only 32 atoms count as its back, and the rest are free.", "known_errors": "This is one trajectory, and no yield or mean. The first collision changes smoothly with the aim and the energy, but what leaves and what damage stays can change wholly with a shift of a few tenths of an Å, as a real surface's vibrations would bring. The surface is undamaged, where one under a plasma is soon disordered. The electrons stay in their ground state, so an ion's neutralisation energy and any heating of the electrons are left out. The usual cells' sizes and frictions were tested with the learned potential NEP89 and a ZBL repulsion, on 780 impacts of Ar at 25 to 75 eV on 13 surfaces, against cells of about 800 to 1,500 atoms, which for the amorphous ones were wider but no deeper. The projectile's fate was the same in 97%, and the energy that it kept differed by a mean 0.4% of the impact's. Where either cell lost an atom off its top, both lost as many in about 70%. The counts of broken bonds differed by 28% of their mean. This sort of impact hasn't been checked against measurements.", "depths": "Depths count down from the host's top, which is the highest atom of its own elements in the slab at rest, outside any loose molecule, and are negative above that. Bonds are judged by distance.", "first_atoms_near_the_line_of_flight_in_r²SCAN": [{"atom": "Ti", "depth_Å": 0.0, "off_the_line_by_Å": 0.1, "bonded_to": "1 N and 4 O", "its_shortest_bond_Å": 1.88, "Bader_charge_e": 2.2}, {"atom": "O", "depth_Å": -0.24, "off_the_line_by_Å": 1.9, "bonded_to": "2 Ti", "its_shortest_bond_Å": 1.78, "Bader_charge_e": -1.09}, {"atom": "O", "depth_Å": -0.24, "off_the_line_by_Å": 1.96, "bonded_to": "2 Ti", "its_shortest_bond_Å": 1.78, "Bader_charge_e": -1.09}, {"atom": "O", "depth_Å": -0.16, "off_the_line_by_Å": 1.89, "bonded_to": "2 Ti", "its_shortest_bond_Å": 1.74, "Bader_charge_e": -1.04}], "outcome_in_r²SCAN": "The Ar is reflected, and keeps 2.61 eV (10.5% of its energy). Nothing else leaves within 285 fs. Once relaxed, atoms of the slab that have moved by over 1 Å: 1 Ti (it began level with the host's top). The furthest move is 1.47 Å. Bonds between its remaining atoms that are broken: 2 Ti–O. New ones: 1 Ti–N (1.94 Å).", "the_trajectory_in_r²SCAN": {"fs": 285, "steps": 127, "the_projectile's_greatest_depth_Å": -1.31, "its_closest_approaches_Å": {"N": 3.26, "O": 2.24, "Ti": 1.53}, "what_came_clear": [{"what": "Ar", "through": "the top", "clear_after_fs": 90, "kinetic_energy_far_away_eV": 2.61, "degrees_from_the_normal": 17, "turned_by_degrees": 163, "cost_of_the_rest_of_its_way_when_taken_out_eV": 0.03}], "greatest_kinetic_energy_of_one_of_the_slab's_atoms_eV": {"Ti": {"in_the_trajectory": 14.21, "from_a_head-on_collision_of_two_free_atoms": 24.8}, "N": {"in_the_trajectory": 2.62, "from_a_head-on_collision_of_two_free_atoms": 19.22}, "O": {"in_the_trajectory": 1.4, "from_a_head-on_collision_of_two_free_atoms": 20.42}}, "where_the_energy_is_at_the_end_eV": {"the_motion_of_all_that_left": 2.61, "the_motion_of_all_that_stayed": 7.05, "potential_energy": 7.38, "taken_up_by_friction": 7.92, "lost_by_the_total's_error": 0.04}, "some_steps": {"columns": ["fs", "the projectile's depth, Å", "its kinetic energy, eV", "its nearest atom, Å", "the slab's kinetic energy, eV", "the potential energy, eV"], "rows": [[1.2, -4.26, 25.02, "Ti 4.26", 0.0, -0.02], [7.1, -3.61, 25.02, "Ti 3.61", 0.0, -0.04], [13.0, -2.96, 25.02, "Ti 2.96", 0.0, -0.06], [18.9, -2.31, 24.4, "Ti 2.31", 0.0, 0.55], [24.9, -1.7, 17.21, "Ti 1.72", 0.37, 7.34], [28.7, -1.41, 5.54, "Ti 1.53", 4.12, 15.39], [44.8, -1.54, 1.94, "O 2.45", 14.18, 8.87], [63.7, -2.15, 2.61, "O 2.92", 11.85, 10.5], [82.0, -2.77, 2.65, "O 3.53", 7.66, 14.58], [122.3, null, null, null, 7.51, 13.21], [246.1, null, null, null, 6.25, 9.61]]}}, "the_hardest_collision": {"about": "The step with the greatest force on the projectile, before anything had left. Its potential energy counts from the slab at rest and the projectile far away, and is a single point in each method on r²SCAN's structures. ", "fs": 28.7, "depth_Å": -1.41, "nearest_atom": "Ti", "distance_Å": 1.53, "r²SCAN_force_eV_per_Å": 54.5, "the_projectile's_kinetic_energy_eV": 5.54, "potential_energy_eV": {"r²SCAN": 15.39, "r²SCAN+rVV10": 15.23, "PBEsol": 14.63, "RPBE": 15.99}, "the_methods'_spread": "1.36 eV, which is 5% of the impact's energy", "potential_energy_in_tests_eV": {"r²SCAN with a cutoff of 600 eV": 15.32}}, "afterwards": {"about": "The slab was relaxed in r²SCAN to forces of 0.05 eV/Å, which can leave a few tenths of an eV of strain. The lasting energy is that of this slab, and of each atom or group that was taken out, relaxed and at rest, over the untouched slab's and the free projectile's. The other methods' are single points on r²SCAN's structures. One k-point couples the damage to its periodic images, so each method's value includes +0.00 eV, by which a shifted 2×2 mesh changes r²SCAN's on the same structures.", "lasting_energy_eV (negative is downhill)": {"r²SCAN": 0.97, "r²SCAN+rVV10": 0.98, "PBEsol": 1.02, "RPBE": 0.81}, "methods_on_its_sign": "they agree", "starting_places_with_no_like_atom_within_1_Å": "1 Ti", "the_furthest_moves_of_over_1_Å": ["Ti from -0.09 -0.03 0.00 to -0.98 -0.92 -0.78"]}, "starting_structure": {"about": "36 atoms at and beneath the first contact, relaxed in r²SCAN. All places are in Cartesian Å, with x and y from the aim, and z from the host's top. The line of flight crosses x = y = 0 at z = 0.00.", "cell": [[8.449, 8.449, 0.0], [-8.449, 8.449, 0.0], [0.0, 0.0, 22.4]], "atoms": ["O 0.06 -1.90 0.24", "O -1.96 0.11 0.24", "O 1.89 0.08 0.16", "O 0.02 1.95 0.16", "O 2.19 -4.01 0.15", "O -4.07 2.24 0.15", "O 4.38 2.24 0.15", "O 2.19 4.44 0.15", "Ti -0.09 -0.03 0.00", "Ti 3.27 3.33 -0.79", "Ti 1.08 -2.90 -0.80", "Ti -2.96 1.14 -0.81", "Ti 2.30 0.16 -1.53", "Ti 0.10 2.35 -1.53", "N 0.19 0.25 -1.85", "N -0.01 -4.10 -1.88", "N -4.16 0.05 -1.88", "N 4.29 0.05 -1.88", "N -0.01 4.35 -1.88", "N 2.16 2.22 -1.90", "N 2.28 -1.87 -1.93", "N -1.93 2.34 -1.93", "Ti -2.04 -4.02 -2.02", "Ti -4.08 -1.98 -2.02", "Ti 4.37 -1.98 -2.02", "Ti -2.04 4.43 -2.02", "N -2.17 -2.11 -2.03", "Ti 0.10 0.16 -3.77", "Ti 2.22 2.28 -3.84", "Ti -1.93 -1.87 -3.90", "Ti 2.13 -1.94 -3.90", "Ti -2.00 2.19 -3.90", "N 2.21 0.18 -3.96", "N 0.11 2.27 -3.96", "N 0.10 -1.93 -4.02", "N -1.99 0.16 -4.02"]}, "run_times": ["r²SCAN relaxation in VASP (140 atoms): 3,983 s on 32 vCPUs (AMD EPYC).", "single points of a free atom or molecule in VASP, in several spin states (r²SCAN), 2 runs (1 atoms): 32 to 34 s each on 16 vCPUs (AMD EPYC, Intel Xeon).", "a leg of a r²SCAN trajectory in VASP, 3 runs (141 atoms): 6,606 to 12,466 s each on 32 vCPUs (AMD EPYC, Intel Xeon).", "r²SCAN relaxation in VASP, after an impact (140 atoms): 4,791 s on 32 vCPUs (AMD EPYC).", "single points in VASP (r²SCAN, r²SCAN+rVV10, PBEsol, RPBE), 3 runs (140 to 141 atoms): 990 to 1,738 s each on 32 vCPUs (AMD EPYC).", "single points of a free atom or molecule in VASP, in several spin states (r²SCAN, r²SCAN+rVV10, PBEsol, RPBE) (1 atoms): 54 s on 16 vCPUs (AMD EPYC).", "single point in VASP (r²SCAN), 4 runs (140 to 141 atoms): 1,449 to 3,847 s each on 32 vCPUs (AMD EPYC, Intel Xeon).", "r²SCAN single point in VASP, with Bader's charges by critic2 (140 atoms): 491 s on 32 vCPUs (AMD EPYC)."]}